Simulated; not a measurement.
{"series": "Paramagnetic pairs with an interstitial N in wurtzite AlN, at the charge +2", "what_changes": "its partner (a small v is a vacancy)", "about": "These values are gathered from the members' own records, and the series may have further members that aren't given here. A pair of members is compared in the methods that have both. The methods disagree on it if two put it in opposite orders, each by more than any stated margin, and it's otherwise too close to tell if one is within that margin. Signs are counted likewise. A percentage is null where the mean size is within the margin. Agreement between methods doesn't show that they're right.", "quantities": [{"quantity": "the principal hyperfine coupling of ²⁷Al, for the shell and along the axis where it's largest in HSE06, in MHz", "methods_and_checks": ["These are calculated by DFT in VASP, in HSE06, a dielectric-dependent PBE0, r²SCAN and PBEsol, all at HSE06's static structure, with no spin–orbit coupling. Even in the hybrids, a small isotropic part can be off by tens of per cent or more for that reason, as each record's tests on radicals show. Each cell has one k-point. For the same spin density a coupling goes as 1/S. Against measured couplings, HSE06's median error in size was 7% for nuclei other than transition-metal guests' own, which passed our check, and 39% for those, which missed it: d³ and d⁵ ions were too small, and the d⁷ and d⁸ ions of Co, Ni and Cu too large."], "members": [{"member": "B_Al, S = 1/2", "HSE06": 48.2, "DD-PBE0": 48.8, "r²SCAN": 51.3, "PBEsol": 52.3}, {"member": "Ga_Al, S = 1/2", "HSE06": 62.4, "DD-PBE0": 63.0, "r²SCAN": 68.9, "PBEsol": 71.5}, {"member": "Sc_Al, S = 1/2", "HSE06": 41.9, "DD-PBE0": 42.2, "r²SCAN": 45.3, "PBEsol": 46.7}, {"member": "Y_Al, S = 1/2", "HSE06": 41.4, "DD-PBE0": 41.9, "r²SCAN": 48.1, "PBEsol": 48.3}], "agreement": {"margin": 1.0, "all methods": {"on_each_member's_sign": {"agree": 4, "disagree": 0}, "on_each_pair's_order": {"agree": 5, "disagree": 0, "too_close_to_tell": 1}}, "DD-PBE0 against HSE06": {"on_each_member's_sign": {"agree": 4, "disagree": 0}, "on_each_pair's_order": {"agree": 5, "disagree": 0, "too_close_to_tell": 1}, "mean_difference": 0.5, "mean_absolute_difference_as_percent_of_the_mean_size": 1.0, "mean_absolute_difference_in_changes_between_members_as_percent_of_their_mean_size": 1.4}, "r²SCAN against HSE06": {"on_each_member's_sign": {"agree": 4, "disagree": 0}, "on_each_pair's_order": {"agree": 5, "disagree": 0, "too_close_to_tell": 1}, "mean_difference": 4.93, "mean_absolute_difference_as_percent_of_the_mean_size": 10.2, "mean_absolute_difference_in_changes_between_members_as_percent_of_their_mean_size": 20.1}, "PBEsol against HSE06": {"on_each_member's_sign": {"agree": 4, "disagree": 0}, "on_each_pair's_order": {"agree": 5, "disagree": 0, "too_close_to_tell": 1}, "mean_difference": 6.22, "mean_absolute_difference_as_percent_of_the_mean_size": 12.8, "mean_absolute_difference_in_changes_between_members_as_percent_of_their_mean_size": 24.7}}}, {"quantity": "the principal hyperfine coupling of ¹⁴N, for the shell and along the axis where it's largest in HSE06, in MHz", "methods_and_checks": ["These are calculated by DFT in VASP, in HSE06, a dielectric-dependent PBE0, r²SCAN and PBEsol, all at HSE06's static structure, with no spin–orbit coupling. Even in the hybrids, a small isotropic part can be off by tens of per cent or more for that reason, as each record's tests on radicals show. Each cell has one k-point. For the same spin density a coupling goes as 1/S. Against measured couplings, HSE06's median error in size was 7% for nuclei other than transition-metal guests' own, which passed our check, and 39% for those, which missed it: d³ and d⁵ ions were too small, and the d⁷ and d⁸ ions of Co, Ni and Cu too large."], "members": [{"member": "B_Al, S = 1/2", "HSE06": 110.0, "DD-PBE0": 108.0, "r²SCAN": 122.0, "PBEsol": 80.9}, {"member": "Ga_Al, S = 1/2", "HSE06": 85.1, "DD-PBE0": 84.2, "r²SCAN": 96.3, "PBEsol": 68.2}, {"member": "Sc_Al, S = 1/2", "HSE06": 61.8, "DD-PBE0": 61.1, "r²SCAN": 67.9, "PBEsol": 49.5}, {"member": "Y_Al, S = 1/2", "HSE06": 76.8, "DD-PBE0": 75.8, "r²SCAN": 86.5, "PBEsol": 59.0}], "agreement": {"margin": 1.0, "all methods": {"on_each_member's_sign": {"agree": 4, "disagree": 0}, "on_each_pair's_order": {"agree": 6, "disagree": 0}}, "DD-PBE0 against HSE06": {"on_each_member's_sign": {"agree": 4, "disagree": 0}, "on_each_pair's_order": {"agree": 6, "disagree": 0}, "mean_difference": -1.15, "mean_absolute_difference_as_percent_of_the_mean_size": 1.4, "mean_absolute_difference_in_changes_between_members_as_percent_of_their_mean_size": 2.6}, "r²SCAN against HSE06": {"on_each_member's_sign": {"agree": 4, "disagree": 0}, "on_each_pair's_order": {"agree": 6, "disagree": 0}, "mean_difference": 9.75, "mean_absolute_difference_as_percent_of_the_mean_size": 11.7, "mean_absolute_difference_in_changes_between_members_as_percent_of_their_mean_size": 12.6}, "PBEsol against HSE06": {"on_each_member's_sign": {"agree": 4, "disagree": 0}, "on_each_pair's_order": {"agree": 6, "disagree": 0}, "mean_difference": -19.0, "mean_absolute_difference_as_percent_of_the_mean_size": 22.8, "mean_absolute_difference_in_changes_between_members_as_percent_of_their_mean_size": 33.6}}}]}